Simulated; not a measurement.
{"material": "Fd-3m HfW₂(110) on Pnnm FeP₂(010)", "family": "metals on semiconductors and insulators", "design": {"substrate": "FeP2", "film": "HfW2", "fit": 1}, "method": "One abrupt interface between two stoichiometric slabs in vacuum, at 0 K, with the film strained to the substrate. Indices are on the axes of each space group's standard setting. Each crystal was relaxed beforehand in r²SCAN+rVV10 in VASP. The learned potential PET-MAD ranked its faces and endings, and with D3 chose the arrangement, and but for magnetic metals and some other magnets set the film's thinning and inner displacements and each slab's far face, which DFT holds as they are. r²SCAN+rVV10 in our DFT code (PAW, 480 eV, dipole correction) relaxed up to 6 Å on each side of the interface, and the same atoms of each slab alone, for up to three pairs of endings. The values are those of the pair with the highest work of separation less the cost of its two cuts, which is the potential's less what the bare slabs gain in DFT. Band edges are those of the unstrained bulk crystals in HSE06, plus any spin–orbit shift from r²SCAN in VASP, lined up by the atoms' potentials in each slab's middle, and followed to the interface along any field there.", "check_against_measurements": {"summary": "The barriers were compared with published measurements on 249 pairs, whatever face was measured and with a pair's two barriers related by its measured gap, and were 0.45 eV off for electrons and 0.53 for holes (root mean square), with the largest misses on wide gaps. Their differences between two substrates under one metal beat predicting none, though for electrons only narrowly without the gaps of over 5 eV, but those between two metals on one substrate didn't: they were 0.44 eV off against 0.38, though 70% of those measured at 0.2 eV or more had the right sign. The works were compared with those of 62 pairs, mostly from liquid drops on ceramics or glass and then raised by 28% (the median by which the solid metals' calculated surface energies exceed their liquids' measured surface tensions), and were 0.76 J/m² too high on average, most of all on nitrides, SiC and diamond, and their differences were worse than predicting none (1.04 against 0.54 J/m²). The dipole is unchecked. Where two metals' barriers were calculated to differ by 0.65 eV or more, the measured difference was typically a third of that, so a ranking of metals is the calculation's, and may not hold in real contacts. The 25 electron barriers that were calculated at 0.6 eV or less, with 1.5 eV or more for holes, were 0.5 eV too low on average. About a fifth of the library was added after this comparison: most of its magnets, ordered alloys and semimetals, every crystal of over 24 atoms, and those with Pr, Nd or a noble gas. Eleven electron barriers with those metals, seven of them Cr's, were then 0.77 eV off, or 0.43 without Cr on BN, which was 2.2 eV too low. Three more were stopped unfinished.", "properties": {"electron barrier": {"bar": "missed, with an error in a change of substrate of 0.63 eV, against a bar of 0.40 and 1.31 for predicting no change", "least_change_taken_as_resolved": "0.65 eV"}, "hole barrier": {"bar": "missed, with an error in a change of substrate of 0.80 eV, against a bar of 0.40 and 1.71 for predicting no change", "least_change_taken_as_resolved": "0.8 eV"}}, "failed": {"a barrier's change between two metals on one substrate": "an error of 0.44 eV, against a bar of 0.40 and 0.38 for predicting no change", "work of separation": "an error in a change of 1.04 J/m², against a bar of 0.45 and 0.54 for predicting no change"}}, "known_limit": "Against measurements of liquid metals on crystals with a gap, this method's works of separation did worse than predicting no change. They are those of ideal, clean faces, and can be many times the measured ones, above all on diamond, SiC and nitrides.", "warnings": ["Nothing tests how far the two crystals would react in time, or whether this interface could be grown. Other faces, endings or oxygen contents can give very different values."], "caution": "Some of these results are doubtful; see the notes after them.", "substrate": {"formula": "FeP2", "space_group": "Pnnm", "lattice_lengths_A": [4.918, 5.621, 2.711], "face": "(010)", "cells_in_the_ending": 1, "outer_planes_before_relaxing": "P, Fe at 0.7 Å, P at 1.5 Å, P at 2.8 Å", "on_the_relaxed_bare_face": "each element's outermost atom lies at a depth of 0.0 Å for P and 0.9 Å for Fe", "hse06_gap_eV": 1.61, "r2scan_rvv10_gap_without_spin_orbit_coupling_eV": 0.68, "spin_orbit_coupling_included": false, "bare_ionisation_energy_eV": 6.5, "bare_electron_affinity_eV": 4.88}, "film": {"formula": "HfW2", "space_group": "Fd-3m", "lattice_lengths_A": [7.558, 7.558, 7.558], "face": "(110)", "cells_in_the_ending": 1, "outer_planes_before_relaxing": "Hf₂W₂, W₂ at 1.3 Å, Hf₂W₂ at 2.7 Å", "on_the_relaxed_bare_face": "each element's outermost atom lies at a depth of 0.0 Å for W and 0.1 Å for Hf", "note": "The lattice lengths are the unstrained crystal's, and the bare levels the strained film's.", "bare_work_function_eV": 4.25}, "fit": "2 cells of HfW₂(110) on 6 of FeP₂(010), with [1-10] along [001], in 80.0 Å² and 204 atoms; the film is strained by +1.4% and −2.4% in the plane and +0.7% along its normal", "values": {"electron_barrier_eV": 0.34, "hole_barrier_eV": 1.27, "work_of_separation_J_per_m2": 4.11, "shortest_distance_across_A": 2.3, "interface_dipole_eV": -0.98}, "standard_errors": {"electron_barrier_eV": 0.2, "hole_barrier_eV": 0.2, "interface_dipole_eV": 0.2}, "definitions": {"electron_barrier_eV": "The substrate's conduction edge less the Fermi level.", "hole_barrier_eV": "The Fermi level less the substrate's valence edge.", "work_of_separation_J_per_m2": "The energy to part the interface into two relaxed slabs, with the film still strained.", "shortest_distance_across_A": "The shortest distance between an atom of the substrate and one of the film.", "interface_dipole_eV": "How far joining raises the film's levels against the substrate's, from where a common vacuum level puts them.", "standard_errors": "Rough allowances for tied endings, a field in a slab, charge in r²SCAN's bands or a semimetal's gap on the k-mesh. They aren't statistical, and leave out the method's own error."}, "search": ["the learned potential PET-MAD, with D3's dispersion, relaxed 32 placings of 3 pairs of endings, and has a work of separation of 4.46 J/m² for this one", "FeP₂ ends, before relaxing and in one cell of its face, in P, Fe at 0.7 Å, P at 1.5 Å, P at 2.8 Å", "HfW₂ ends, before relaxing and in one cell of its face, in Hf₂W₂, W₂ at 1.3 Å, Hf₂W₂ at 2.7 Å"], "other_endings": ["in the same DFT with HfW₂ ending in W₂, Hf₂W₂ at 1.3 Å, W₂ at 2.7 Å, which ranks 0.13 J/m² behind: electron barrier 0.38 eV, hole barrier 1.24 eV, dipole −1.57 eV and work of separation 3.99 J/m², with a bare work function of 3.70 eV for HfW₂ and W–P nearest across (its joined cell's furthest atom, of W, moved 1.70 Å; less sure, for charge in r²SCAN's own bands, states deep in a bare slab's gap, a rearranged joined cell and the start of a reaction or of mixing)", "in the same DFT with HfW₂ ending in W, Hf₂W₂ at 1.3 Å, W₂ at 2.7 Å (the cut goes through a plane of W₂, and leaves it partly filled, with W), which ranks 0.61 J/m² behind: electron barrier 0.34 eV, hole barrier 1.28 eV, dipole −1.04 eV and work of separation 3.51 J/m², with a bare work function of 4.18 eV for HfW₂ and W–Fe nearest across (its joined cell's furthest atom, of P, moved 0.82 Å; less sure, for charge in r²SCAN's own bands and states deep in a bare slab's gap)"], "bonding": "shortest distance across 2.30 Å (W–P, the film's atom first); contacts within 1.17 times their covalent radii and 0.7 Å of both atoms' shortest: W–P 18.8 per nm² at 2.30–3.00 Å, Hf–P 12.5 per nm² at 2.43–2.96 Å, W–Fe 5.0 per nm² at 2.60–3.10 Å, Hf–Fe 5.0 per nm² at 2.87–3.01 Å", "structure": {"cell_A": [[5.422, 0.0, 0.0], [0.0, 14.755, 0.0], [0.0, 0.0, 48.0]], "symbols": "P Fe P P Fe P P Fe P P Fe P P Fe P P Fe P P Fe P P Fe P P Fe P P Fe P P Fe P P Fe P P Fe P P Fe P P Fe P P Fe P P Fe P P Fe P P Fe P P Fe P P Fe P P Fe P P Fe P P Fe P P Fe P P Fe P P Fe P P Fe P P Fe P P Fe P P Fe P P Fe P P Fe P P Fe P P Fe P P Fe P P Fe P P Fe P P Fe P P Fe P P Fe P P Fe P P Fe P P Fe P P Fe P P Fe P P Fe P P Fe P W W Hf Hf W W W W Hf Hf W W W W Hf Hf W W W W Hf Hf W W W W Hf Hf W W W W Hf Hf W W W W Hf Hf W W W W Hf Hf W W W W Hf Hf W W W W Hf Hf W W", "substrate_atoms": 144, "positions_from_the_learned_potential_A": [[0.0, 4.11, 6.68], [1.35, 2.54, 7.51], [0.0, 0.9, 8.12], [1.36, 3.31, 9.49], [0.0, 0.01, 10.21], [1.36, 1.61, 10.94], [0.0, 4.08, 12.26], [1.36, 2.46, 13.0], [0.0, 0.84, 13.73], [1.36, 3.3, 15.08], [0.0, 0.0, 15.81], [1.36, 1.62, 16.54], [0.0, 4.08, 17.89], [1.36, 2.46, 18.62], [0.0, 0.84, 19.35], [1.36, 3.3, 20.7], [0.0, 0.0, 21.43], [1.36, 1.62, 22.17], [5.39, 4.07, 23.5], [1.36, 2.49, 24.19], [0.0, 0.84, 24.95], [1.36, 3.52, 26.08], [0.01, 0.0, 26.99], [1.35, 1.77, 27.38], [0.0, 9.02, 6.68], [1.35, 7.46, 7.51], [0.0, 5.82, 8.12], [1.36, 8.23, 9.49], [0.0, 4.92, 10.21], [1.36, 6.52, 10.94], [0.0, 9.0, 12.26], [1.36, 7.38, 13.0], [0.0, 5.76, 13.73], [1.36, 8.22, 15.08], [0.0, 4.92, 15.81], [1.36, 6.54, 16.54], [0.0, 9.0, 17.89], [1.36, 7.38, 18.62], [0.0, 5.76, 19.35], [1.36, 8.22, 20.7], [0.0, 4.92, 21.43], [1.36, 6.54, 22.17], [0.01, 8.99, 23.47], [1.35, 7.35, 24.22], [5.4, 5.78, 24.94], [1.35, 8.13, 26.35], [5.4, 4.99, 27.01], [1.36, 4.88, 28.64], [0.0, 13.94, 6.68], [1.35, 12.38, 7.51], [0.0, 10.74, 8.12], [1.36, 13.15, 9.49], [0.0, 9.84, 10.21], [1.36, 11.44, 10.94], [0.0, 13.91, 12.26], [1.36, 12.3, 13.0], [0.0, 10.68, 13.73], [1.36, 13.14, 15.08], [0.0, 9.84, 15.81], [1.36, 11.46, 16.54], [0.0, 13.91, 17.89], [1.36, 12.3, 18.62], [0.0, 10.68, 19.35], [1.36, 13.14, 20.7], [0.0, 9.84, 21.43], [1.36, 11.46, 22.17], [0.01, 13.9, 23.5], [1.35, 12.29, 24.25], [0.02, 10.66, 24.93], [1.35, 13.15, 26.36], [0.07, 9.82, 26.94], [1.35, 11.47, 27.83], [2.71, 4.11, 6.68], [4.07, 2.54, 7.51], [2.71, 0.9, 8.12], [4.07, 3.31, 9.49], [2.71, 0.01, 10.21], [4.07, 1.61, 10.94], [2.71, 4.08, 12.26], [4.07, 2.46, 13.0], [2.71, 0.84, 13.73], [4.07, 3.3, 15.08], [2.71, 0.0, 15.81], [4.07, 1.62, 16.54], [2.71, 4.08, 17.89], [4.07, 2.46, 18.62], [2.71, 0.84, 19.35], [4.07, 3.3, 20.7], [2.71, 0.0, 21.43], [4.07, 1.62, 22.17], [2.74, 4.07, 23.5], [4.07, 2.42, 24.26], [2.71, 0.84, 24.95], [4.07, 3.31, 26.8], [2.7, 0.0, 26.99], [4.06, 0.66, 28.57], [2.71, 9.02, 6.68], [4.07, 7.46, 7.51], [2.71, 5.82, 8.12], [4.07, 8.23, 9.49], [2.71, 4.92, 10.21], [4.07, 6.52, 10.94], [2.71, 9.0, 12.26], [4.07, 7.38, 13.0], [2.71, 5.76, 13.73], [4.07, 8.22, 15.08], [2.71, 4.92, 15.81], [4.07, 6.54, 16.54], [2.71, 9.0, 17.89], [4.07, 7.38, 18.62], [2.71, 5.76, 19.35], [4.07, 8.22, 20.7], [2.71, 4.92, 21.43], [4.07, 6.54, 22.17], [2.69, 8.99, 23.47], [4.06, 7.39, 24.19], [2.73, 5.78, 24.94], [4.06, 8.35, 26.16], [2.74, 4.99, 27.0], [4.09, 6.73, 27.54], [2.71, 13.94, 6.68], [4.07, 12.38, 7.51], [2.71, 10.74, 8.12], [4.07, 13.15, 9.49], [2.71, 9.84, 10.21], [4.07, 11.44, 10.94], [2.71, 13.91, 12.26], [4.07, 12.3, 13.0], [2.71, 10.68, 13.73], [4.07, 13.14, 15.08], [2.71, 9.84, 15.81], [4.07, 11.46, 16.54], [2.71, 13.91, 17.89], [4.07, 12.3, 18.62], [2.71, 10.68, 19.35], [4.07, 13.14, 20.7], [2.71, 9.84, 21.43], [4.07, 11.46, 22.17], [2.71, 13.91, 23.5], [4.06, 12.29, 24.25], [2.69, 10.66, 24.93], [4.06, 13.2, 26.28], [2.63, 9.81, 26.94], [4.06, 11.29, 27.61], [4.05, 8.17, 41.32], [1.35, 4.84, 41.32], [4.05, 5.56, 40.1], [1.34, 7.45, 40.1], [2.7, 10.19, 40.26], [5.41, 10.19, 40.27], [1.34, 4.67, 38.84], [4.05, 8.34, 38.84], [1.34, 9.27, 37.52], [4.05, 11.12, 37.52], [5.41, 6.51, 37.45], [2.7, 6.5, 37.45], [4.05, 8.35, 36.14], [1.34, 4.66, 36.14], [4.05, 5.58, 34.79], [1.34, 7.43, 34.79], [2.69, 10.19, 34.79], [5.41, 10.19, 34.79], [1.34, 4.67, 33.49], [4.05, 8.36, 33.42], [1.34, 9.27, 32.03], [4.05, 11.1, 32.08], [5.4, 6.54, 32.08], [2.7, 6.54, 32.08], [4.05, 8.31, 30.62], [1.34, 4.61, 30.91], [4.04, 5.44, 29.6], [1.32, 7.5, 28.97], [2.73, 10.2, 29.47], [5.37, 10.2, 29.47], [4.05, 0.79, 41.32], [1.35, 12.22, 41.32], [4.05, 12.94, 40.1], [1.34, 0.07, 40.1], [2.7, 2.81, 40.26], [5.41, 2.82, 40.27], [1.34, 12.05, 38.84], [4.05, 0.96, 38.84], [1.34, 1.89, 37.52], [4.05, 3.74, 37.52], [5.41, 13.88, 37.45], [2.7, 13.88, 37.45], [4.05, 0.97, 36.14], [1.34, 12.04, 36.14], [4.05, 12.96, 34.79], [1.34, 0.05, 34.79], [2.69, 2.82, 34.79], [5.41, 2.82, 34.79], [1.34, 12.03, 33.42], [4.05, 0.98, 33.47], [1.34, 1.89, 32.09], [4.05, 3.73, 32.12], [5.42, 13.87, 32.09], [2.69, 13.87, 32.09], [4.06, 1.04, 30.86], [1.34, 12.11, 30.63], [4.06, 13.04, 29.49], [1.35, 0.09, 29.49], [2.74, 2.83, 29.21], [5.38, 2.84, 29.2]], "relaxed_positions_A": [[0.0, 4.11, 6.68], [1.35, 2.54, 7.51], [0.0, 0.9, 8.12], [1.36, 3.31, 9.49], [0.0, 0.01, 10.21], [1.36, 1.61, 10.94], [0.0, 4.08, 12.26], [1.36, 2.46, 13.0], [0.0, 0.84, 13.73], [1.36, 3.3, 15.08], [0.0, 0.0, 15.81], [1.36, 1.62, 16.54], [0.0, 4.08, 17.89], [1.36, 2.46, 18.62], [0.0, 0.84, 19.35], [1.36, 3.3, 20.7], [0.0, 0.0, 21.43], [1.36, 1.62, 22.17], [5.39, 4.07, 23.5], [1.36, 2.51, 24.2], [0.02, 0.84, 24.99], [1.36, 3.49, 26.13], [0.03, -0.01, 27.04], [1.36, 1.77, 27.48], [0.0, 9.02, 6.68], [1.35, 7.46, 7.51], [0.0, 5.82, 8.12], [1.36, 8.23, 9.49], [0.0, 4.92, 10.21], [1.36, 6.52, 10.94], [0.0, 9.0, 12.26], [1.36, 7.38, 13.0], [0.0, 5.76, 13.73], [1.36, 8.22, 15.08], [0.0, 4.92, 15.81], [1.36, 6.54, 16.54], [0.0, 9.0, 17.89], [1.36, 7.38, 18.62], [0.0, 5.76, 19.35], [1.36, 8.22, 20.7], [0.0, 4.92, 21.43], [1.36, 6.54, 22.17], [0.02, 8.99, 23.48], [1.36, 7.33, 24.24], [5.39, 5.77, 24.97], [1.36, 8.14, 26.37], [5.39, 4.99, 27.05], [1.36, 4.9, 28.68], [0.0, 13.94, 6.68], [1.35, 12.38, 7.51], [0.0, 10.74, 8.12], [1.36, 13.15, 9.49], [0.0, 9.84, 10.21], [1.36, 11.44, 10.94], [0.0, 13.91, 12.26], [1.36, 12.3, 13.0], [0.0, 10.68, 13.73], [1.36, 13.14, 15.08], [0.0, 9.84, 15.81], [1.36, 11.46, 16.54], [0.0, 13.91, 17.89], [1.36, 12.3, 18.62], [0.0, 10.68, 19.35], [1.36, 13.14, 20.7], [0.0, 9.84, 21.43], [1.36, 11.46, 22.17], [0.01, 13.9, 23.52], [1.35, 12.28, 24.27], [0.02, 10.66, 24.97], [1.36, 13.15, 26.39], [0.05, 9.78, 26.99], [1.35, 11.42, 27.83], [2.71, 4.11, 6.68], [4.07, 2.54, 7.51], [2.71, 0.9, 8.12], [4.07, 3.31, 9.49], [2.71, 0.01, 10.21], [4.07, 1.61, 10.94], [2.71, 4.08, 12.26], [4.07, 2.46, 13.0], [2.71, 0.84, 13.73], [4.07, 3.3, 15.08], [2.71, 0.0, 15.81], [4.07, 1.62, 16.54], [2.71, 4.08, 17.89], [4.07, 2.46, 18.62], [2.71, 0.84, 19.35], [4.07, 3.3, 20.7], [2.71, 0.0, 21.43], [4.07, 1.62, 22.17], [2.75, 4.07, 23.5], [4.07, 2.4, 24.27], [2.69, 0.84, 24.99], [4.07, 3.32, 26.82], [2.68, -0.01, 27.04], [4.07, 0.67, 28.59], [2.71, 9.02, 6.68], [4.07, 7.46, 7.51], [2.71, 5.82, 8.12], [4.07, 8.23, 9.49], [2.71, 4.92, 10.21], [4.07, 6.52, 10.94], [2.71, 9.0, 12.26], [4.07, 7.38, 13.0], [2.71, 5.76, 13.73], [4.07, 8.22, 15.08], [2.71, 4.92, 15.81], [4.07, 6.54, 16.54], [2.71, 9.0, 17.89], [4.07, 7.38, 18.62], [2.71, 5.76, 19.35], [4.07, 8.22, 20.7], [2.71, 4.92, 21.43], [4.07, 6.54, 22.17], [2.69, 8.99, 23.48], [4.07, 7.4, 24.2], [2.74, 5.77, 24.97], [4.07, 8.32, 26.17], [2.74, 4.99, 27.05], [4.07, 6.73, 27.61], [2.71, 13.94, 6.68], [4.07, 12.38, 7.51], [2.71, 10.74, 8.12], [4.07, 13.15, 9.49], [2.71, 9.84, 10.21], [4.07, 11.44, 10.94], [2.71, 13.91, 12.26], [4.07, 12.3, 13.0], [2.71, 10.68, 13.73], [4.07, 13.14, 15.08], [2.71, 9.84, 15.81], [4.07, 11.46, 16.54], [2.71, 13.91, 17.89], [4.07, 12.3, 18.62], [2.71, 10.68, 19.35], [4.07, 13.14, 20.7], [2.71, 9.84, 21.43], [4.07, 11.46, 22.17], [2.7, 13.9, 23.52], [4.06, 12.28, 24.27], [2.69, 10.66, 24.97], [4.07, 13.19, 26.34], [2.66, 9.78, 26.99], [4.07, 11.3, 27.69], [4.06, 8.21, 41.4], [1.36, 4.88, 41.4], [4.07, 5.6, 40.18], [1.36, 7.49, 40.18], [2.71, 10.23, 40.34], [5.42, 10.23, 40.34], [1.36, 4.71, 38.92], [4.07, 8.38, 38.92], [1.35, 9.31, 37.6], [4.06, 11.15, 37.6], [5.42, 6.54, 37.53], [2.71, 6.54, 37.53], [4.06, 8.39, 36.22], [1.35, 4.7, 36.21], [4.06, 5.62, 34.87], [1.35, 7.46, 34.87], [2.71, 10.23, 34.87], [5.42, 10.23, 34.87], [1.35, 4.71, 33.55], [4.06, 8.4, 33.5], [1.35, 9.3, 32.1], [4.06, 11.14, 32.15], [5.42, 6.57, 32.16], [2.71, 6.57, 32.16], [4.06, 8.36, 30.73], [1.35, 4.66, 30.97], [4.06, 5.49, 29.7], [1.35, 7.53, 29.12], [2.74, 10.21, 29.55], [5.39, 10.21, 29.56], [4.06, 0.83, 41.4], [1.36, 12.26, 41.4], [4.07, 12.97, 40.18], [1.36, 0.11, 40.18], [2.71, 2.85, 40.34], [5.42, 2.85, 40.34], [1.36, 12.08, 38.92], [4.07, 1.0, 38.92], [1.35, 1.93, 37.6], [4.06, 3.78, 37.6], [5.42, 13.92, 37.53], [2.71, 13.92, 37.53], [4.06, 1.01, 36.22], [1.35, 12.07, 36.21], [4.06, 13.0, 34.87], [1.35, 0.09, 34.87], [2.71, 2.85, 34.87], [5.42, 2.85, 34.87], [1.35, 12.06, 33.5], [4.06, 1.01, 33.54], [1.35, 1.94, 32.17], [4.06, 3.77, 32.21], [5.42, 13.92, 32.17], [2.7, 13.92, 32.17], [4.06, 1.1, 30.9], [1.35, 12.14, 30.74], [4.06, 13.08, 29.6], [1.35, 0.1, 29.58], [2.71, 2.87, 29.32], [5.42, 2.88, 29.32]], "largest_force_eV_per_A": 0.036}, "notes_on_the_results": {"warnings": ["Alone, the slab of FeP₂ has states deep in its gap, as a face that isn't fully reconstructed does. Its bare levels, the dipole and the work may therefore be far from a real surface's, and so may the line-up where the crystals hardly bond.", "The Fermi level has reached r²SCAN's own conduction band, whose carriers hold it back, so the barriers are less sure. The edges are read just behind the relaxed atoms.", "The joined cell has rearranged, moving an atom of P in FeP₂ by 1.9 Å, and another search could end elsewhere."]}, "run_times": ["structure search with the learned potential PET-MAD and D3 (204 atoms): 522 s on 16 vCPUs (AMD EPYC).", "r²SCAN+rVV10 potentials and edges of a bulk crystal in our DFT code (6 atoms): 7 s on 16 vCPUs (AMD EPYC).", "HSE06 band edges of a bulk crystal in our DFT code (6 atoms): 6 s on 16 vCPUs (AMD EPYC).", "r²SCAN+rVV10 relaxation of a slab in our DFT code, 7 runs (60 to 204 atoms): 157 to 2,983 s each on 16 vCPUs (AMD EPYC, Intel Xeon).", "r²SCAN+rVV10 single point of a slab in our DFT code, 7 runs (60 to 204 atoms): 56 to 871 s each on 16 vCPUs (Intel Xeon)."]}